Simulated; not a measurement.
{"material": "F-43m GaAs(110) on R-3c RhF₃(10-14)", "family": "junctions of semiconductors and insulators", "design": {"substrate": "RhF3", "film": "GaAs", "fit": 1}, "method": "One abrupt interface between two stoichiometric slabs in vacuum, at 0 K, with the film strained to the substrate. Indices are on the axes of each space group's standard setting. Each crystal was relaxed beforehand in r²SCAN+rVV10 in VASP. The learned potential PET-MAD ranked its faces and endings, and with D3 chose the arrangement, and but for magnetic metals and some other magnets set the film's thinning and inner displacements and each slab's far face, which DFT holds as they are. r²SCAN+rVV10 in our DFT code (PAW, 480 eV, dipole correction) relaxed up to 6 Å on each side of the interface, and the same atoms of each slab alone, for up to three pairs of endings. The values are those of the pair with the highest work of separation less the cost of its two cuts, which is the potential's less what the bare slabs gain in DFT. Band edges are those of the unstrained bulk crystals in HSE06, plus any spin–orbit shift from r²SCAN in VASP, lined up by the atoms' potentials in each slab's middle, and followed to the interface along any field there.", "check_against_measurements": {"summary": "The valence offsets were compared with published measurements on 103 pairs, whatever face was measured, and the conduction offsets on 40, many of them derived from measured gaps. They were 0.91 and 0.93 eV off (root mean square). Half of the valence offsets were within 0.38 eV, but 19 missed by over 1 eV, and the worst by 3.9 eV. Sorted afterwards, those with a face that is said to be made neutral by a partly filled plane, or with a warning of a field, did no better than predicting no change, and those with a gap of over 6 eV were about 1.2 eV off. The work and the dipole are unchecked. About a fifth of the library was added after this comparison: most of its magnets, ordered alloys and semimetals, every crystal of over 24 atoms, and those with Pr, Nd or a noble gas.", "properties": {"valence offset": {"bar": "missed, with a mean error in a change of 0.92 eV, against a bar of 0.35 and 1.76 for predicting no change", "least_change_taken_as_resolved": "0.95 eV"}, "conduction offset": {"bar": "missed, with a mean error in a change of 0.70 eV, against a bar of 0.35 and 1.42 for predicting no change", "least_change_taken_as_resolved": "0.95 eV"}}}, "known_limit": "Our DFT code often warns that a k-mesh, which is shifted off Γ, lacks the crystal's symmetry. For 107 bulk crystals with that warning, the HSE06 gaps were within 0.1 eV of VASP's. Its effect on the slabs is untested.", "warnings": ["Nothing tests how far the two crystals would react in time, or whether this interface could be grown. Other faces, endings or oxygen contents can give very different values."], "caution": "Some of these results are doubtful; see the notes after them.", "substrate": {"formula": "RhF3", "space_group": "R-3c", "lattice_lengths_A": [4.837, 4.837, 13.542], "face": "(10-14)", "cells_in_the_ending": 1, "outer_planes_before_relaxing": "F, F at 0.9 Å, Rh₂F₂ at 1.8 Å, F₂ at 2.6 Å (the cut goes through a plane of F₂, and leaves it partly filled, with F)", "on_the_relaxed_bare_face": "each element's outermost atom lies at a depth of 0.0 Å for F and 1.8 Å for Rh", "hse06_gap_eV": 3.2, "r2scan_rvv10_gap_without_spin_orbit_coupling_eV": 1.43, "spin_orbit_coupling_included": true, "bare_ionisation_energy_eV": 9.14, "bare_electron_affinity_eV": 5.94}, "film": {"formula": "GaAs", "space_group": "F-43m", "lattice_lengths_A": [5.65, 5.65, 5.65], "face": "(110)", "cells_in_the_ending": 1, "outer_planes_before_relaxing": "GaAs, GaAs at 2.0 Å", "on_the_relaxed_bare_face": "each element's outermost atom lies at a depth of 0.0 Å for As and 0.7 Å for Ga", "note": "The lattice lengths are the unstrained crystal's, and the bare levels the strained film's.", "hse06_gap_eV": 1.31, "r2scan_rvv10_gap_without_spin_orbit_coupling_eV": 1.02, "spin_orbit_coupling_included": true, "bare_ionisation_energy_eV": 5.21, "bare_electron_affinity_eV": 3.9}, "fit": "3 cells of GaAs(110) on 2 of RhF₃(10-14), with [1-1-2] along [20-2-1], in 69.5 Å² and 216 atoms; the film is strained by +3.8% and −1.1% in the plane and −0.6% along its normal", "values": {"valence_offset_eV": 1.11, "conduction_offset_eV": -0.79, "work_of_separation_J_per_m2": 2.03, "shortest_distance_across_A": 1.87, "interface_dipole_eV": -2.82, "alignment": "straddling (type I), with the lower conduction edge in GaAs and the higher valence edge in GaAs"}, "standard_errors": {}, "definitions": {"valence_offset_eV": "The film's valence edge less the substrate's.", "conduction_offset_eV": "The film's conduction edge less the substrate's.", "work_of_separation_J_per_m2": "The energy to part the interface into two relaxed slabs, with the film still strained.", "shortest_distance_across_A": "The shortest distance between an atom of the substrate and one of the film.", "interface_dipole_eV": "How far joining raises the film's levels against the substrate's, from where a common vacuum level puts them."}, "search": ["the learned potential PET-MAD, with D3's dispersion, relaxed 64 placings of 3 pairs of endings, and has a work of separation of 1.97 J/m² for this one", "RhF₃ ends, before relaxing and in one cell of its face, in F, F at 0.9 Å, Rh₂F₂ at 1.8 Å, F₂ at 2.6 Å (the cut goes through a plane of F₂, and leaves it partly filled, with F)", "GaAs ends, before relaxing and in one cell of its face, in GaAs, GaAs at 2.0 Å"], "other_endings": ["in the same DFT with RhF₃ ending in F₂, Rh₂F₂ at 0.9 Å, F₂ at 1.7 Å, F₂ at 2.6 Å, which ranks 0.25 J/m² behind: valence offset +1.42 eV, conduction offset −0.48 eV, dipole −2.25 eV and work of separation 1.67 J/m², with a bare ionisation energy of 8.87 eV for RhF₃ and Ga–F nearest across (its joined cell's furthest atom, of F, moved 1.06 Å; less sure, for next to no gap in the joined cell)", "in the same DFT with RhF₃ ending in F₂, Rh₂F₂ at 1.8 Å, F₂ at 2.6 Å, which ranks 0.56 J/m² behind: valence offset +1.60 eV, conduction offset −0.29 eV, dipole −3.34 eV and work of separation 1.49 J/m², with a bare ionisation energy of 10.15 eV for RhF₃ and Ga–F nearest across (its joined cell's furthest atom, of F, moved 1.63 Å; less sure, for states deep in a bare slab's gap and a rearranged joined cell)"], "bonding": "shortest distance across 1.87 Å (As–F, the film's atom first); contacts within 1.17 times their covalent radii and 0.7 Å of both atoms' shortest: As–F 1.4 per nm² at 1.87 Å, Ga–F 4.3 per nm² at 1.88–1.97 Å, Ga–Rh 1.4 per nm² at 2.34 Å, As–Rh 2.9 per nm² at 2.38–2.41 Å", "structure": {"cell_A": [[0.0, 7.181, 0.0], [-9.674, 0.0, 0.0], [0.0, 0.0, 60.48]], "symbols": "F F Rh Rh F F F F F F Rh Rh F F F F F F Rh Rh F F F F F F Rh Rh F F F F F F Rh Rh F F F F F F Rh Rh F F F F F F Rh Rh F F F F F F Rh Rh F F F F F F Rh Rh F F F F F F Rh Rh F F F F F F Rh Rh F F F F F F Rh Rh F F F F F F Rh Rh F F F F F F Rh Rh F F F F F F Rh Rh F F F F F F Rh Rh F F F F F F Rh Rh F F F F F F Rh Rh F F F F Ga As Ga As Ga As Ga As Ga As Ga As Ga As Ga As Ga As Ga As Ga As Ga As Ga As Ga As Ga As Ga As Ga As Ga As Ga As Ga As Ga As Ga As Ga As Ga As Ga As Ga As Ga As Ga As Ga As Ga As Ga As Ga As Ga As Ga As Ga As Ga As", "substrate_atoms": 144, "positions_from_the_learned_potential_A": [[-4.14, 2.49, 6.7], [-3.36, 6.88, 7.41], [-4.81, 2.67, 8.42], [-4.79, 6.3, 8.45], [-3.98, 4.48, 8.37], [-0.81, 0.89, 8.35], [-1.62, 5.54, 9.34], [-3.18, 2.01, 9.3], [-0.8, 3.06, 10.24], [-4.04, 6.67, 10.22], [-2.42, 5.93, 11.09], [-2.42, 2.35, 11.11], [-1.59, 0.55, 11.07], [-3.25, 4.14, 11.1], [-4.05, 1.61, 11.97], [-0.8, 5.22, 11.97], [-3.21, 6.32, 12.88], [-1.63, 2.73, 12.88], [-4.84, 2.0, 13.74], [-4.84, 5.59, 13.74], [-4.0, 3.79, 13.74], [-0.84, 0.2, 13.74], [-1.63, 4.86, 14.6], [-3.21, 1.27, 14.6], [-0.79, 2.39, 15.51], [-4.05, 5.98, 15.51], [-2.42, 5.25, 16.37], [-2.42, 1.66, 16.37], [-1.58, 7.05, 16.37], [-3.25, 3.46, 16.37], [-4.05, 0.93, 17.24], [-0.79, 4.52, 17.24], [-3.21, 5.65, 18.15], [-1.63, 2.06, 18.15], [-4.84, 1.33, 19.01], [-4.84, 4.92, 19.01], [-4.0, 3.13, 19.01], [-0.84, 6.72, 19.01], [-1.63, 4.19, 19.87], [-3.21, 0.6, 19.87], [-0.79, 1.73, 20.78], [-4.05, 5.32, 20.78], [-2.42, 4.59, 21.64], [-2.42, 1.0, 21.64], [-1.58, 6.38, 21.64], [-3.25, 2.79, 21.64], [-4.05, 0.27, 22.5], [-0.79, 3.86, 22.5], [-3.21, 4.99, 23.41], [-1.63, 1.39, 23.41], [-4.84, 0.67, 24.27], [-4.84, 4.26, 24.27], [-4.0, 2.46, 24.27], [-0.84, 6.05, 24.27], [-1.63, 3.53, 25.14], [-3.21, 7.12, 25.14], [-0.8, 1.03, 26.04], [-4.05, 4.64, 26.04], [-2.4, 3.91, 26.88], [-2.44, 0.29, 26.9], [-1.58, 5.69, 26.88], [-3.24, 2.11, 26.9], [-4.06, 6.76, 27.75], [-0.83, 3.12, 27.73], [-3.09, 4.34, 28.61], [-1.71, 0.59, 28.73], [-4.81, 0.14, 29.63], [-4.84, 3.75, 29.65], [-3.97, 1.95, 29.46], [-0.89, 5.19, 29.54], [-3.16, 6.41, 30.5], [-3.64, 3.91, 31.27], [-8.98, 2.49, 6.7], [-8.19, 6.88, 7.41], [-9.64, 2.67, 8.42], [-9.63, 6.3, 8.45], [-8.82, 4.48, 8.37], [-5.65, 0.89, 8.35], [-6.45, 5.54, 9.34], [-8.02, 2.01, 9.3], [-5.64, 3.06, 10.24], [-8.88, 6.67, 10.22], [-7.26, 5.93, 11.09], [-7.26, 2.35, 11.11], [-6.43, 0.55, 11.07], [-8.09, 4.14, 11.1], [-8.88, 1.61, 11.97], [-5.63, 5.22, 11.97], [-8.05, 6.32, 12.88], [-6.46, 2.73, 12.88], [-9.67, 2.0, 13.74], [-9.67, 5.59, 13.74], [-8.84, 3.79, 13.74], [-5.67, 0.2, 13.74], [-6.46, 4.86, 14.6], [-8.05, 1.27, 14.6], [-5.63, 2.39, 15.51], [-8.88, 5.98, 15.51], [-7.26, 5.25, 16.37], [-7.26, 1.66, 16.37], [-6.42, 7.05, 16.37], [-8.09, 3.46, 16.37], [-8.88, 0.93, 17.24], [-5.63, 4.52, 17.24], [-8.05, 5.65, 18.15], [-6.46, 2.06, 18.15], [-9.67, 1.33, 19.01], [-9.67, 4.92, 19.01], [-8.84, 3.13, 19.01], [-5.67, 6.72, 19.01], [-6.46, 4.19, 19.87], [-8.05, 0.6, 19.87], [-5.63, 1.73, 20.78], [-8.88, 5.32, 20.78], [-7.26, 4.59, 21.64], [-7.26, 1.0, 21.64], [-6.42, 6.38, 21.64], [-8.09, 2.79, 21.64], [-8.88, 0.27, 22.5], [-5.63, 3.86, 22.5], [-8.05, 4.99, 23.41], [-6.46, 1.39, 23.41], [-9.67, 0.67, 24.27], [-9.67, 4.26, 24.27], [-8.84, 2.46, 24.27], [-5.67, 6.05, 24.27], [-6.46, 3.53, 25.14], [-8.05, 7.12, 25.14], [-5.64, 1.07, 26.04], [-8.89, 4.64, 26.04], [-7.29, 3.93, 26.94], [-7.26, 0.34, 26.93], [-6.45, 5.72, 26.98], [-8.1, 2.13, 26.94], [-8.84, 6.82, 27.85], [-5.72, 3.29, 27.93], [-8.1, 4.21, 28.75], [-6.46, 0.79, 28.73], [-0.16, 7.03, 29.71], [-0.03, 3.42, 29.64], [-8.92, 1.62, 29.77], [-5.69, 5.56, 29.84], [-8.05, 6.55, 30.61], [-1.6, 2.6, 30.59], [-3.14, 4.75, 53.12], [-2.23, 2.59, 53.78], [-2.9, 1.51, 51.66], [-2.12, 6.32, 51.58], [-2.91, 5.08, 49.59], [-2.13, 2.7, 49.61], [-2.9, 1.5, 47.62], [-2.12, 6.3, 47.62], [-2.9, 5.09, 45.63], [-2.12, 2.71, 45.63], [-2.9, 1.5, 43.65], [-2.12, 6.3, 43.65], [-2.9, 5.09, 41.66], [-2.12, 2.71, 41.66], [-2.9, 1.5, 39.68], [-2.12, 6.3, 39.68], [-2.9, 5.09, 37.69], [-2.12, 2.71, 37.69], [-2.94, 1.52, 35.74], [-2.15, 6.36, 35.69], [-2.89, 5.26, 33.6], [-2.11, 2.91, 33.9], [-2.98, 2.11, 31.82], [-1.81, 6.97, 31.7], [-6.37, 7.15, 53.12], [-5.46, 4.98, 53.78], [-6.13, 3.9, 51.66], [-5.34, 1.53, 51.58], [-6.13, 0.29, 49.59], [-5.35, 5.09, 49.61], [-6.13, 3.89, 47.62], [-5.34, 1.52, 47.62], [-6.13, 0.3, 45.63], [-5.34, 5.11, 45.63], [-6.13, 3.89, 43.65], [-5.34, 1.52, 43.65], [-6.13, 0.3, 41.66], [-5.34, 5.11, 41.66], [-6.13, 3.89, 39.68], [-5.34, 1.52, 39.68], [-6.13, 0.3, 37.69], [-5.34, 5.11, 37.69], [-6.07, 3.88, 35.66], [-5.36, 1.47, 35.68], [-6.08, 0.06, 33.76], [-5.36, 4.91, 33.54], [-6.28, 3.4, 31.51], [-5.28, 1.16, 31.77], [-9.59, 2.36, 53.12], [-8.68, 0.2, 53.78], [-9.35, 6.3, 51.66], [-8.57, 3.92, 51.58], [-9.36, 2.68, 49.59], [-8.58, 0.3, 49.61], [-9.35, 6.28, 47.62], [-8.57, 3.91, 47.62], [-9.35, 2.69, 45.63], [-8.57, 0.32, 45.63], [-9.35, 6.28, 43.65], [-8.57, 3.91, 43.65], [-9.35, 2.69, 41.66], [-8.57, 0.32, 41.66], [-9.35, 6.28, 39.68], [-8.57, 3.91, 39.68], [-9.35, 2.69, 37.69], [-8.57, 0.32, 37.69], [-9.39, 6.24, 35.78], [-8.52, 3.9, 35.71], [-9.4, 2.66, 33.79], [-8.54, 0.33, 33.88], [-9.07, 6.04, 32.09], [-8.66, 3.72, 31.74]], "relaxed_positions_A": [[-4.14, 2.49, 6.7], [-3.36, 6.88, 7.41], [-4.81, 2.67, 8.42], [-4.79, 6.3, 8.45], [-3.98, 4.48, 8.37], [-0.81, 0.89, 8.35], [-1.62, 5.54, 9.34], [-3.18, 2.01, 9.3], [-0.8, 3.06, 10.24], [-4.04, 6.67, 10.22], [-2.42, 5.93, 11.09], [-2.42, 2.35, 11.11], [-1.59, 0.55, 11.07], [-3.25, 4.14, 11.1], [-4.05, 1.61, 11.97], [-0.8, 5.22, 11.97], [-3.21, 6.32, 12.88], [-1.63, 2.73, 12.88], [-4.84, 2.0, 13.74], [-4.84, 5.59, 13.74], [-4.0, 3.79, 13.74], [-0.84, 0.2, 13.74], [-1.63, 4.86, 14.6], [-3.21, 1.27, 14.6], [-0.79, 2.39, 15.51], [-4.05, 5.98, 15.51], [-2.42, 5.25, 16.37], [-2.42, 1.66, 16.37], [-1.58, 7.05, 16.37], [-3.25, 3.46, 16.37], [-4.05, 0.93, 17.24], [-0.79, 4.52, 17.24], [-3.21, 5.65, 18.15], [-1.63, 2.06, 18.15], [-4.84, 1.33, 19.01], [-4.84, 4.92, 19.01], [-4.0, 3.13, 19.01], [-0.84, 6.72, 19.01], [-1.63, 4.19, 19.87], [-3.21, 0.6, 19.87], [-0.79, 1.73, 20.78], [-4.05, 5.32, 20.78], [-2.42, 4.59, 21.64], [-2.42, 1.0, 21.64], [-1.58, 6.38, 21.64], [-3.25, 2.79, 21.64], [-4.05, 0.27, 22.5], [-0.79, 3.86, 22.5], [-3.21, 4.99, 23.41], [-1.63, 1.39, 23.41], [-4.84, 0.67, 24.27], [-4.84, 4.26, 24.27], [-4.0, 2.46, 24.27], [-0.84, 6.05, 24.27], [-1.63, 3.53, 25.14], [-3.21, 7.12, 25.14], [-0.79, 1.03, 26.05], [-4.04, 4.65, 26.04], [-2.39, 3.92, 26.88], [-2.44, 0.3, 26.9], [-1.57, 5.71, 26.88], [-3.25, 2.12, 26.91], [-4.07, 6.79, 27.74], [-0.8, 3.13, 27.73], [-3.08, 4.37, 28.61], [-1.7, 0.62, 28.72], [-4.82, 0.18, 29.6], [-4.83, 3.81, 29.63], [-3.93, 1.99, 29.49], [-0.89, 5.21, 29.52], [-3.17, 6.4, 30.42], [-3.6, 3.97, 31.25], [-8.98, 2.49, 6.7], [-8.19, 6.88, 7.41], [-9.64, 2.67, 8.42], [-9.63, 6.3, 8.45], [-8.82, 4.48, 8.37], [-5.65, 0.89, 8.35], [-6.45, 5.54, 9.34], [-8.02, 2.01, 9.3], [-5.64, 3.06, 10.24], [-8.88, 6.67, 10.22], [-7.26, 5.93, 11.09], [-7.26, 2.35, 11.11], [-6.43, 0.55, 11.07], [-8.09, 4.14, 11.1], [-8.88, 1.61, 11.97], [-5.63, 5.22, 11.97], [-8.05, 6.32, 12.88], [-6.46, 2.73, 12.88], [-9.67, 2.0, 13.74], [-9.67, 5.59, 13.74], [-8.84, 3.79, 13.74], [-5.67, 0.2, 13.74], [-6.46, 4.86, 14.6], [-8.05, 1.27, 14.6], [-5.63, 2.39, 15.51], [-8.88, 5.98, 15.51], [-7.26, 5.25, 16.37], [-7.26, 1.66, 16.37], [-6.42, 7.05, 16.37], [-8.09, 3.46, 16.37], [-8.88, 0.93, 17.24], [-5.63, 4.52, 17.24], [-8.05, 5.65, 18.15], [-6.46, 2.06, 18.15], [-9.67, 1.33, 19.01], [-9.67, 4.92, 19.01], [-8.84, 3.13, 19.01], [-5.67, 6.72, 19.01], [-6.46, 4.19, 19.87], [-8.05, 0.6, 19.87], [-5.63, 1.73, 20.78], [-8.88, 5.32, 20.78], [-7.26, 4.59, 21.64], [-7.26, 1.0, 21.64], [-6.42, 6.38, 21.64], [-8.09, 2.79, 21.64], [-8.88, 0.27, 22.5], [-5.63, 3.86, 22.5], [-8.05, 4.99, 23.41], [-6.46, 1.39, 23.41], [-9.67, 0.67, 24.27], [-9.67, 4.26, 24.27], [-8.84, 2.46, 24.27], [-5.67, 6.05, 24.27], [-6.46, 3.53, 25.14], [-8.05, 7.12, 25.14], [-5.65, 1.07, 26.04], [-8.89, 4.65, 26.04], [-7.28, 3.93, 26.93], [-7.27, 0.35, 26.93], [-6.45, 5.73, 26.96], [-8.1, 2.14, 26.93], [-8.86, 6.81, 27.84], [-5.7, 3.31, 27.91], [-8.09, 4.24, 28.74], [-6.47, 0.84, 28.72], [-0.14, 7.04, 29.66], [-0.02, 3.43, 29.61], [-8.9, 1.63, 29.68], [-5.7, 5.6, 29.74], [-8.07, 6.53, 30.56], [-1.59, 2.61, 30.54], [-3.16, 4.72, 53.1], [-2.25, 2.56, 53.76], [-2.91, 1.48, 51.64], [-2.13, 6.28, 51.56], [-2.92, 5.04, 49.57], [-2.14, 2.66, 49.59], [-2.91, 1.46, 47.6], [-2.13, 6.27, 47.6], [-2.91, 5.06, 45.61], [-2.13, 2.68, 45.61], [-2.91, 1.46, 43.63], [-2.13, 6.27, 43.63], [-2.91, 5.06, 41.64], [-2.13, 2.68, 41.64], [-2.91, 1.46, 39.66], [-2.13, 6.27, 39.66], [-2.91, 5.06, 37.67], [-2.13, 2.68, 37.67], [-2.96, 1.5, 35.71], [-2.15, 6.34, 35.68], [-2.94, 5.2, 33.65], [-2.14, 2.86, 33.85], [-3.02, 2.15, 31.72], [-1.85, 6.99, 31.61], [-6.38, 7.12, 53.1], [-5.47, 4.95, 53.76], [-6.14, 3.87, 51.64], [-5.35, 1.5, 51.56], [-6.14, 0.26, 49.57], [-5.37, 5.06, 49.59], [-6.14, 3.86, 47.6], [-5.35, 1.48, 47.6], [-6.14, 0.27, 45.61], [-5.35, 5.07, 45.61], [-6.14, 3.86, 43.63], [-5.35, 1.48, 43.63], [-6.14, 0.27, 41.64], [-5.35, 5.07, 41.64], [-6.14, 3.86, 39.66], [-5.35, 1.48, 39.66], [-6.14, 0.27, 37.67], [-5.35, 5.07, 37.67], [-6.07, 3.85, 35.64], [-5.38, 1.43, 35.67], [-6.09, 0.03, 33.74], [-5.4, 4.87, 33.51], [-6.31, 3.37, 31.4], [-5.31, 1.13, 31.76], [-9.61, 2.33, 53.1], [-8.7, 0.17, 53.76], [-9.36, 6.27, 51.64], [-8.58, 3.89, 51.56], [-9.37, 2.65, 49.57], [-8.59, 0.27, 49.59], [-9.36, 6.25, 47.6], [-8.58, 3.88, 47.6], [-9.36, 2.66, 45.61], [-8.58, 0.29, 45.61], [-9.36, 6.25, 43.63], [-8.58, 3.88, 43.63], [-9.36, 2.66, 41.64], [-8.58, 0.29, 41.64], [-9.36, 6.25, 39.66], [-8.58, 3.88, 39.66], [-9.36, 2.66, 37.67], [-8.58, 0.29, 37.67], [-9.39, 6.21, 35.74], [-8.53, 3.87, 35.69], [-9.42, 2.65, 33.77], [-8.56, 0.32, 33.85], [-9.08, 6.01, 32.06], [-8.67, 3.7, 31.74]], "largest_force_eV_per_A": 0.057}, "notes_on_the_results": {"warnings": ["Alone, the slab of RhF₃ has states deep in its gap, as a face that isn't fully reconstructed does. Its bare levels, the dipole and the work may therefore be far from a real surface's, and so may the line-up where the crystals hardly bond.", "The joined cell has rearranged, moving an atom of F in RhF₃ by 2.9 Å, and another search could end elsewhere.", "Alone, the slab of RhF₃ has rearranged, moving an atom of F by 2.6 Å, much as in the joined cell. Its bare levels are that slab's, and the work is measured against it."]}, "run_times": ["structure search with the learned potential PET-MAD and D3 (216 atoms): 905 s on 16 vCPUs (AMD EPYC).", "r²SCAN+rVV10 potentials and edges of a bulk crystal in our DFT code, 2 runs (2 to 8 atoms): 4 to 9 s each on 16 vCPUs (AMD EPYC, Intel Xeon).", "HSE06 band edges of a bulk crystal in our DFT code, 2 runs (2 to 8 atoms): 6 to 11 s each on 16 vCPUs (AMD EPYC, Intel Xeon).", "r²SCAN+rVV10 relaxation of a slab in our DFT code, 7 runs (72 to 216 atoms): 72 to 1,006 s each on 16 vCPUs (AMD EPYC, Intel Xeon).", "r²SCAN+rVV10 single point of a slab in our DFT code, 7 runs (72 to 216 atoms): 111 to 788 s each on 16 vCPUs (Intel Xeon)."]}